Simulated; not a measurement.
{"series": "Thermal ALD from Ni(iPr-dad)2 and Al(N(CH3)2)3 and then H2", "what_changes": "the film or its face", "about": "These values are gathered from the members' own records, and the series may have further members that aren't given here. A pair of members is compared in the methods that have both. The methods disagree on it if two put it in opposite orders, each by more than any stated margin, and it's otherwise too close to tell if one is within that margin. Signs are counted likewise. A percentage is null where the mean size is within the margin. Agreement between methods doesn't show that they're right.", "quantities": [{"quantity": "the lowest temperature at which one dose of the precursor by itself leaves a C atom a nm² in broken ligands, in K", "methods_and_checks": ["Our own mean-field simulations of thermal ALD on one face of the film, every 25 °C from 50 to 650 °C, with rate constants from plane-wave DFT: rev-vdW-DF2's structures and vibrations, and each functional's single points. Doses are 10 Pa of the precursor for 2 s and 100 Pa of each co-reactant for 10 s. optB88-vdW is close kin to rev-vdW-DF2, and RPBE has no dispersion, which can give a molecule a false barrier to landing. The model has only the film's own surface and buries free carbon only where a quantity says so, so it can miss the decomposition that ends a real window. It assumes that by-products never return, so that an uphill cycle can run, that a dose of Si or B limits itself, and that just one layer of a compound film can react in a cycle, and mixes freely. It also assumes that H and a co-reactant's own species don't crowd the precursor's, though in DFT's layers they do. Many windows rest on that, so a note gives rev-vdW-DF2's value with shared crowding where it differs. Each cycle has its own list of steps, whose choice can change a carbon-bearing precursor's growth hundreds of times, and decide whether there is any. A full layer can jam, since a step's products need their whole size in it, which can give a false lack of growth. Growth can be very sensitive to those sizes: making one residue 7% smaller cut one cycle's a hundredfold, and giving fragments that differ only in H their own sizes, in place of one, moved some onsets by over 200 K, in several functionals alike. Growth counts as the film's where it's near its composition, the precursor doesn't go on depositing with its residues, and no one foreign solid stays favoured, with over one atom a nm² of its foreign elements on the face, through all the doses (in unlimited growth, the precursor's) of the last cycle, or of most of the last ones where they swing. One usually is after some dose, so a real film may be impure. Growth doesn't count as self-limited where a longer dose of the precursor, or of a co-reactant with Al or Zn, was found to raise the deposit steeply, to several layers. All four functionals put every checked deposition from a halide, a carbonyl or RuO4 too far uphill, by about half of its enthalpy's mean size, so a lack of growth, or etching, may be false even where they agree. This model missed our pass mark against published processes (70% of each outcome right, and temperatures within 50 K, better than guessing their median and 75% in order). So did an earlier version, whose cases guided its changes. It ran at its own doses, on flat faces, and is fitted to no case, but wasn't built blind to any. Growth counted, self-limited or not, at any temperature that the paper tried, unless one foreign solid stayed favoured. The figures are rev-vdW-DF2's. Its new cases are too few for a pass. Of 6 processes that grew the metal, it grew it in 3, but all of those are just old cases with one more dose. In 6 that grew an oxide or a nitride, it grew no metal, but nothing else either. For 7 precursors, its temperatures of decomposition were a mean 219 K from the published ones (42% of the absolute temperature; +162 K with its sign), or 120 K (23%; +40 K) if their carbon can become graphite, against 85 K for guessing their median. Many of the published ones are only upper bounds, and one is disputed. On the old cases, which are no test of the changes, it grew the metal in 19 of the 24 that did (RPBE in 4, and rev-vdW-DF2 in 2 if every adsorbate crowds every other), and wrongly in 3 of the 11 that didn't. It was off by 78 K (16%; +58 K) in 18 lowest reported temperatures of growth, against 47 K for guessing, and by 267 K (50%; +255 K) in 8 of decomposition, or 126 K (24%; +37 K) with graphite, against 86 K. Temperatures outside 50 to 650 °C count as those ends, and without graphite 9 of the 15 precursors didn't decompose below 650 °C. Most of the processes that grew the metal burn the ligands of Ru, Rh or Ir, and none confirms the model's growth from a chloride, or of a silicide or an aluminide. The model also missed our pass mark on published processes for Co, Cu, Ni, Pt, W and four nitrides, with no silicide or aluminide among them. They were listed beforehand, but the model was then changed after runs on closely related cycles, and a few weren't calculated. In rev-vdW-DF2 it grew the metal in 13 of 15 that did (7 if every adsorbate crowds every other, and 4 in RPBE), though two of those were only a Cu precursor's own decomposition. The count stayed at 13 until more of nitrogen's steps were added, which made it 14, but that came after these results had been seen, so the gain is no test. It grew the metal in just 2 of 12 more that had been set aside as poorer tests. It grew a conducting nitride in 2 of 10 that did, and only from 450 °C. Of 28 that gave an oxide, another nitride or nothing, it wrongly grew the conductor in 11 (4 with that crowding), and nothing in 14. With O₂ or O₃ as the only co-reactant, all 12 processes of Co, Cu, Ni and W really gave oxides, but it gave the metal in 7. It was off by a mean 122 K (23% of the absolute temperature; +89 K with its sign) in 11 lowest reported temperatures of growth, most of all on the nitrides, against 79 K for guessing their median. In 11 temperatures of decomposition, many only bounds and none on Cu or Ni, it was off by 264 K (51%; +264 K), or 135 K (26%; +84 K) with graphite, against 66 K. Those figures count as 650 °C the 2 that didn't grow below that, and the 7 that didn't decompose (1 with graphite)."], "members": [{"member": "NiAl(100)", "note": "None up to 923 K in RPBE. Perhaps lower in rev-vdW-DF2, r²SCAN+rVV10 and optB88-vdW. The precursor's carbon has no sink in the model's main runs, so any that stays shuts the face, and limits the growth by assumption. A lack of deposition by the precursor alone, or a window's upper end, is therefore no sign that it's stable. In the other limit, if its carbon can also become graphite with no barrier, which may be too easy, the precursor alone still stops up to 650 °C in rev-vdW-DF2. Other residues, or fragments that don't reach bare C, can still shut the face, so that is no sign of stability either.", "rev-vdW-DF2": 323.0, "r²SCAN+rVV10": 323.0, "optB88-vdW": 323.0}, {"member": "NiAl(110)", "note": "None up to 923 K in RPBE. Perhaps lower in rev-vdW-DF2, r²SCAN+rVV10 and optB88-vdW. The precursor's carbon has no sink in the model's main runs, so any that stays shuts the face, and limits the growth by assumption. A lack of deposition by the precursor alone, or a window's upper end, is therefore no sign that it's stable. In the other limit, if its carbon can also become graphite with no barrier, which may be too easy, the precursor alone first goes on depositing at 500 °C in rev-vdW-DF2. Only bare C atoms and chains become graphite, so any other fragments can jam the face, and delay that by over 100 K.", "rev-vdW-DF2": 323.0, "r²SCAN+rVV10": 323.0, "optB88-vdW": 323.0}, {"member": "Ni₂Al₃(10-11)", "note": "None up to 923 K in RPBE. Perhaps lower in optB88-vdW. As the precursor lands, a ligand already lets go of much of its hold on the metal, so its binding includes that, and its first barriers aren't those of the whole molecule. Whether a search finds such a form is partly chance, and can make similar precursors' binding differ by over 2 eV. The precursor's carbon has no sink in the model's main runs, so any that stays shuts the face, and limits the growth by assumption. A lack of deposition by the precursor alone, or a window's upper end, is therefore no sign that it's stable. In the other limit, if its carbon can also become graphite with no barrier, which may be too easy, the precursor alone still stops up to 650 °C in rev-vdW-DF2. Other residues, or fragments that don't reach bare C, can still shut the face, so that is no sign of stability either.", "rev-vdW-DF2": 348.0, "r²SCAN+rVV10": 348.0, "optB88-vdW": 323.0}], "agreement": {"all methods": {"on_each_member's_sign": {"agree": 3, "disagree": 0}, "on_each_pair's_order": {"agree": 0, "disagree": 0, "too_close_to_tell": 3}}, "r²SCAN+rVV10 against rev-vdW-DF2": {"on_each_member's_sign": {"agree": 3, "disagree": 0}, "on_each_pair's_order": {"agree": 0, "disagree": 0, "too_close_to_tell": 3}, "mean_difference": 0.0, "mean_absolute_difference_as_percent_of_the_mean_size": 0.0, "mean_absolute_difference_in_changes_between_members_as_percent_of_their_mean_size": null}, "optB88-vdW against rev-vdW-DF2": {"on_each_member's_sign": {"agree": 3, "disagree": 0}, "on_each_pair's_order": {"agree": 0, "disagree": 0, "too_close_to_tell": 3}, "mean_difference": -8.33, "mean_absolute_difference_as_percent_of_the_mean_size": 2.5, "mean_absolute_difference_in_changes_between_members_as_percent_of_their_mean_size": null}}}, {"quantity": "the width of the film's window of self-limited growth up to 400 °C, in K (25 for each temperature in it)", "methods_and_checks": ["Our own mean-field simulations of thermal ALD on one face of the film, every 25 °C from 50 to 650 °C, with rate constants from plane-wave DFT: rev-vdW-DF2's structures and vibrations, and each functional's single points. Doses are 10 Pa of the precursor for 2 s and 100 Pa of each co-reactant for 10 s. optB88-vdW is close kin to rev-vdW-DF2, and RPBE has no dispersion, which can give a molecule a false barrier to landing. The model has only the film's own surface and buries free carbon only where a quantity says so, so it can miss the decomposition that ends a real window. It assumes that by-products never return, so that an uphill cycle can run, that a dose of Si or B limits itself, and that just one layer of a compound film can react in a cycle, and mixes freely. It also assumes that H and a co-reactant's own species don't crowd the precursor's, though in DFT's layers they do. Many windows rest on that, so a note gives rev-vdW-DF2's value with shared crowding where it differs. Each cycle has its own list of steps, whose choice can change a carbon-bearing precursor's growth hundreds of times, and decide whether there is any. A full layer can jam, since a step's products need their whole size in it, which can give a false lack of growth. Growth can be very sensitive to those sizes: making one residue 7% smaller cut one cycle's a hundredfold, and giving fragments that differ only in H their own sizes, in place of one, moved some onsets by over 200 K, in several functionals alike. Growth counts as the film's where it's near its composition, the precursor doesn't go on depositing with its residues, and no one foreign solid stays favoured, with over one atom a nm² of its foreign elements on the face, through all the doses (in unlimited growth, the precursor's) of the last cycle, or of most of the last ones where they swing. One usually is after some dose, so a real film may be impure. Growth doesn't count as self-limited where a longer dose of the precursor, or of a co-reactant with Al or Zn, was found to raise the deposit steeply, to several layers. All four functionals put every checked deposition from a halide, a carbonyl or RuO4 too far uphill, by about half of its enthalpy's mean size, so a lack of growth, or etching, may be false even where they agree. This model missed our pass mark against published processes (70% of each outcome right, and temperatures within 50 K, better than guessing their median and 75% in order). So did an earlier version, whose cases guided its changes. It ran at its own doses, on flat faces, and is fitted to no case, but wasn't built blind to any. Growth counted, self-limited or not, at any temperature that the paper tried, unless one foreign solid stayed favoured. The figures are rev-vdW-DF2's. Its new cases are too few for a pass. Of 6 processes that grew the metal, it grew it in 3, but all of those are just old cases with one more dose. In 6 that grew an oxide or a nitride, it grew no metal, but nothing else either. For 7 precursors, its temperatures of decomposition were a mean 219 K from the published ones (42% of the absolute temperature; +162 K with its sign), or 120 K (23%; +40 K) if their carbon can become graphite, against 85 K for guessing their median. Many of the published ones are only upper bounds, and one is disputed. On the old cases, which are no test of the changes, it grew the metal in 19 of the 24 that did (RPBE in 4, and rev-vdW-DF2 in 2 if every adsorbate crowds every other), and wrongly in 3 of the 11 that didn't. It was off by 78 K (16%; +58 K) in 18 lowest reported temperatures of growth, against 47 K for guessing, and by 267 K (50%; +255 K) in 8 of decomposition, or 126 K (24%; +37 K) with graphite, against 86 K. Temperatures outside 50 to 650 °C count as those ends, and without graphite 9 of the 15 precursors didn't decompose below 650 °C. Most of the processes that grew the metal burn the ligands of Ru, Rh or Ir, and none confirms the model's growth from a chloride, or of a silicide or an aluminide. The model also missed our pass mark on published processes for Co, Cu, Ni, Pt, W and four nitrides, with no silicide or aluminide among them. They were listed beforehand, but the model was then changed after runs on closely related cycles, and a few weren't calculated. In rev-vdW-DF2 it grew the metal in 13 of 15 that did (7 if every adsorbate crowds every other, and 4 in RPBE), though two of those were only a Cu precursor's own decomposition. The count stayed at 13 until more of nitrogen's steps were added, which made it 14, but that came after these results had been seen, so the gain is no test. It grew the metal in just 2 of 12 more that had been set aside as poorer tests. It grew a conducting nitride in 2 of 10 that did, and only from 450 °C. Of 28 that gave an oxide, another nitride or nothing, it wrongly grew the conductor in 11 (4 with that crowding), and nothing in 14. With O₂ or O₃ as the only co-reactant, all 12 processes of Co, Cu, Ni and W really gave oxides, but it gave the metal in 7. It was off by a mean 122 K (23% of the absolute temperature; +89 K with its sign) in 11 lowest reported temperatures of growth, most of all on the nitrides, against 79 K for guessing their median. In 11 temperatures of decomposition, many only bounds and none on Cu or Ni, it was off by 264 K (51%; +264 K), or 135 K (26%; +84 K) with graphite, against 66 K. Those figures count as 650 °C the 2 that didn't grow below that, and the 7 that didn't decompose (1 with graphite)."], "members": [{"member": "NiAl(100)", "note": "The precursor's carbon has no sink in the model's main runs, so any that stays shuts the face, and limits the growth by assumption. A lack of deposition by the precursor alone, or a window's upper end, is therefore no sign that it's stable. In the other limit, if its carbon can also become graphite with no barrier, which may be too easy, the precursor alone still stops up to 650 °C in rev-vdW-DF2. Other residues, or fragments that don't reach bare C, can still shut the face, so that is no sign of stability either.", "rev-vdW-DF2": 0.0, "r²SCAN+rVV10": 0.0, "optB88-vdW": 0.0, "RPBE": 0.0}, {"member": "NiAl(110)", "note": "With shared crowding, 25 K. The precursor's carbon has no sink in the model's main runs, so any that stays shuts the face, and limits the growth by assumption. A lack of deposition by the precursor alone, or a window's upper end, is therefore no sign that it's stable. In the other limit, if its carbon can also become graphite with no barrier, which may be too easy, the precursor alone first goes on depositing at 500 °C in rev-vdW-DF2. Only bare C atoms and chains become graphite, so any other fragments can jam the face, and delay that by over 100 K. In rev-vdW-DF2 at 375 °C a dose converts or removes nearly all of the main solid in the one layer within reach, so with a deeper reach it might go on.", "rev-vdW-DF2": 0.0, "optB88-vdW": 0.0, "RPBE": 0.0}, {"member": "Ni₂Al₃(10-11)", "note": "As the precursor lands, a ligand already lets go of much of its hold on the metal, so its binding includes that, and its first barriers aren't those of the whole molecule. Whether a search finds such a form is partly chance, and can make similar precursors' binding differ by over 2 eV. The precursor's carbon has no sink in the model's main runs, so any that stays shuts the face, and limits the growth by assumption. A lack of deposition by the precursor alone, or a window's upper end, is therefore no sign that it's stable. In the other limit, if its carbon can also become graphite with no barrier, which may be too easy, the precursor alone still stops up to 650 °C in rev-vdW-DF2. Other residues, or fragments that don't reach bare C, can still shut the face, so that is no sign of stability either.", "rev-vdW-DF2": 0.0, "r²SCAN+rVV10": 0.0, "optB88-vdW": 0.0, "RPBE": 0.0}]}]}